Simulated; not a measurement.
{"series": "The cleavage of C11b MoSi2 on (0 0 1), with guests between sites, 1 in 4 cells", "what_changes": "the guest", "about": "These values are gathered from the members' own records, and the series may have further members that aren't given here. A pair of members is compared in the methods that have both. The methods disagree on it if two put it in opposite orders, each by more than any stated margin, and it's otherwise too close to tell if one is within that margin. Signs are counted likewise. A percentage is null where the mean size is within the margin. Agreement between methods doesn't show that they're right.", "quantities": [{"quantity": "the change in the relaxed work of separation, in eV for each guest", "methods_and_checks": ["The work of separation is the energy to part the crystal at a cut, per unit area, and so is the sum of the two new faces' energies. The rigid one moves the two sides apart with no atom relaxed, and the traction is its slope with the opening. The relaxed work's change for each guest is the guest's energy on the new face less that in the crystal, which is the segregation energy in Rice and Wang's theory of embrittlement. A negative one weakens the crystal. The number of guests is fixed, as in a fast fracture, and every cell is neutral. r²SCAN relaxed a member in VASP 6.6.1 (a patched build), and any other functional is a single point on its structures, strained to its own lattice but for HSE06 and r²SCAN+rVV10. Values of this sort haven't been checked against measurements."], "members": [{"member": "H", "r2SCAN": -1.89, "PBEsol": -1.65, "RPBE": -1.8, "r2SCAN+rVV10": -1.87}, {"member": "B", "r2SCAN": -2.47, "PBEsol": -2.36, "RPBE": -2.28, "r2SCAN+rVV10": -2.45}, {"member": "C", "r2SCAN": -3.77, "PBEsol": -3.62, "RPBE": -3.49, "r2SCAN+rVV10": -3.77}, {"member": "O", "r2SCAN": -3.93, "PBEsol": -3.92, "RPBE": -3.94, "r2SCAN+rVV10": -3.91}], "agreement": {"margin": 0.03, "all methods": {"on_each_member's_sign": {"agree": 4, "disagree": 0}, "on_each_pair's_order": {"agree": 6, "disagree": 0}}, "PBEsol against r2SCAN": {"on_each_member's_sign": {"agree": 4, "disagree": 0}, "on_each_pair's_order": {"agree": 6, "disagree": 0}, "mean_difference": 0.128, "mean_absolute_difference_as_percent_of_the_mean_size": 4.2, "mean_absolute_difference_in_changes_between_members_as_percent_of_their_mean_size": 9.8}, "RPBE against r2SCAN": {"on_each_member's_sign": {"agree": 4, "disagree": 0}, "on_each_pair's_order": {"agree": 6, "disagree": 0}, "mean_difference": 0.138, "mean_absolute_difference_as_percent_of_the_mean_size": 4.7, "mean_absolute_difference_in_changes_between_members_as_percent_of_their_mean_size": 13.1}, "r2SCAN+rVV10 against r2SCAN": {"on_each_member's_sign": {"agree": 4, "disagree": 0}, "on_each_pair's_order": {"agree": 6, "disagree": 0}, "mean_difference": 0.015, "mean_absolute_difference_as_percent_of_the_mean_size": 0.5, "mean_absolute_difference_in_changes_between_members_as_percent_of_their_mean_size": 0.8}}}, {"quantity": "the change in the peak of the rigid traction, in per cent", "methods_and_checks": ["The work of separation is the energy to part the crystal at a cut, per unit area, and so is the sum of the two new faces' energies. The rigid one moves the two sides apart with no atom relaxed, and the traction is its slope with the opening. The relaxed work's change for each guest is the guest's energy on the new face less that in the crystal, which is the segregation energy in Rice and Wang's theory of embrittlement. A negative one weakens the crystal. The number of guests is fixed, as in a fast fracture, and every cell is neutral. r²SCAN relaxed a member in VASP 6.6.1 (a patched build), and any other functional is a single point on its structures, strained to its own lattice but for HSE06 and r²SCAN+rVV10. Values of this sort haven't been checked against measurements."], "members": [{"member": "H", "r2SCAN": -0.1, "PBEsol": -1.2, "RPBE": -1.5, "r2SCAN+rVV10": -0.3}, {"member": "B", "r2SCAN": -8.9, "PBEsol": -8.6, "RPBE": -8.9, "r2SCAN+rVV10": -8.7}, {"member": "C", "r2SCAN": -11.2, "PBEsol": -10.9, "RPBE": -11.7, "r2SCAN+rVV10": -10.9}, {"member": "O", "r2SCAN": -9.3, "PBEsol": -10.0, "RPBE": -12.3, "r2SCAN+rVV10": -8.8}], "agreement": {"margin": 1.0, "all methods": {"on_each_member's_sign": {"agree": 3, "disagree": 0, "too_close_to_tell": 1}, "on_each_pair's_order": {"agree": 4, "disagree": 0, "too_close_to_tell": 2}}, "PBEsol against r2SCAN": {"on_each_member's_sign": {"agree": 3, "disagree": 0, "too_close_to_tell": 1}, "on_each_pair's_order": {"agree": 4, "disagree": 0, "too_close_to_tell": 2}, "mean_difference": -0.3, "mean_absolute_difference_as_percent_of_the_mean_size": 8.1, "mean_absolute_difference_in_changes_between_members_as_percent_of_their_mean_size": 15.4}, "RPBE against r2SCAN": {"on_each_member's_sign": {"agree": 3, "disagree": 0, "too_close_to_tell": 1}, "on_each_pair's_order": {"agree": 4, "disagree": 0, "too_close_to_tell": 2}, "mean_difference": -1.23, "mean_absolute_difference_as_percent_of_the_mean_size": 16.6, "mean_absolute_difference_in_changes_between_members_as_percent_of_their_mean_size": 29.4}, "r2SCAN+rVV10 against r2SCAN": {"on_each_member's_sign": {"agree": 3, "disagree": 0, "too_close_to_tell": 1}, "on_each_pair's_order": {"agree": 5, "disagree": 0, "too_close_to_tell": 1}, "mean_difference": 0.2, "mean_absolute_difference_as_percent_of_the_mean_size": 4.1, "mean_absolute_difference_in_changes_between_members_as_percent_of_their_mean_size": 6.5}}}]}